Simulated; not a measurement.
{"formula": "InAt2", "space_group": "Pnna", "property": "a calculation that gave no result", "of": {"calculation": "a search for hops in a learned potential", "settings": {"ion": "At", "by": "interstitial"}}, "method": {"name": "a search for hops in a learned potential, for the crystal as relaxed in r²SCAN+rVV10", "program": "UPET 0.3.1, and the DFT code"}, "notes": ["The remaining notes are on the crystal's structure and ground state.", "Nearly all the compounds of At from which the hull is built are copies of like elements' compounds, so a missing competing phase is likelier than usual.", "Spin–orbit coupling, left out unless a result names it, is strong in At. In our r²SCAN tests it raised four astatides' formation energies by 0.2 eV per At atom, lowered KAtF₄'s by as much, and narrowed the astatides' gaps by up to 0.9 eV.", "The gap in r²SCAN+rVV10 is typically 20 to 30% too narrow, by our tests.", "With spin–orbit coupling a gap in r²SCAN+rVV10 is usually too narrow, so it needn't be nearer the real one than the gap without."], "caution": "The crystal's structure or ground state is in some doubt; see the notes after the results.", "structure": {"cell": {"a": 8.564, "b": 11.044, "c": 11.376}, "sites": [["In", "4c", 0.25, 0, 0.1757], ["In", "4d", 0.6485, 0.25, 0.25], ["At", "8e", 0.0131, 0.5492, 0.8204], ["At", "8e", 0.1507, 0.6995, 0.4612]], "relaxed_in": "r²SCAN+rVV10", "starting_structure": "a guess, made by putting other elements into another crystal's structure, with its cell estimated from like compounds, by learned potentials and a fit to DFT's volumes"}, "ground_state": {"method": "r²SCAN+rVV10", "program": "dft", "energy_above_hull_meV_per_atom": 8, "magnetic_order": "none"}, "notes_on_the_results": {"notes": ["No barrier is given for interstitial At, since the search in the learned potential failed to reach the saddle of a hop that may decide the barrier. So DFT had no sound path to calculate. The search ran in the learned potential PET-MAD, in a supercell of 48 atoms that repeats every 14.0 Å, with the crystal's lattice held. The interstitial and its saddles were then relaxed again in a cell of 288 atoms (23.3 Å), whose energies are given. The potential has no notion of charge. The interstitial can rest in several forms. Form A is a pair of At atoms 3.69 Å apart that share one At2 site. Form B, which is 0.82 eV higher, is a pair of At atoms 3.10 Å apart that share one At1 site. Energies are counted from the interstitial's lowest form. The interstitial's lowest hops are one from form A to form A, in which 3 atoms move together, by 2.01, 1.35 and 1.35 Å, with its saddle at 0.02 eV; one from form A to form A, in which 3 atoms move together, by 3.47, 2.40 and 2.40 Å, at 0.34 eV; one from form A to form B, in which 3 atoms move, but not in step, by 2.79, 1.35 and 1.29 Å, at 0.82 eV in the smaller cell; one from form A to form B, in which 3 atoms move together, by 2.40, 1.98 and 1.88 Å, at 0.82 eV in the smaller cell; one from form B to form B, in which 3 atoms move, but not in step, by 3.87, 1.88 and 1.29 Å, at 0.82 eV in the smaller cell. A saddle that is given only for the smaller cell couldn't be followed into the larger. Of 18 candidate hops, 12 were followed to a saddle, and 3 of those proved to be several hops in a row. The search dropped 1 of the 18 beforehand, for lying over about 5 eV halfway or for sliding to another resting place. As the potential relaxes them, without DFT, the hops that it followed to a saddle cross the crystal along b at 0.34 eV, which is at best an upper limit. That figure doesn't count as a value. Halfway along, and roughly relaxed by the potential in the smaller cell, one hop whose saddle wasn't reached lies at 0.38 eV. The search broke down there, so that is no result. Every barrier, place, length and energy here, but the perfect crystal's, comes from structures that the learned potential relaxed and DFT didn't. Fixed settings of the search for hops, unless a run says otherwise: BFGS relaxes the defect's forms to 0.015 eV/Å or for 150 steps, whichever comes first. Each hop is first relaxed halfway along, in up to 5 of the roomiest ways past the atoms in between. Only hops that may bear on a barrier, and a few more, get a band, by one of those ways. Another way gets one only if its middle lies below that band's top, so a lower way can be missed. A band starts with 5 to 9 images between its ends, and has springs of 1 eV/Å² and the improved tangent. FIRE moves it to 0.3 eV/Å or for 25 steps, and then, with its top image climbing and looser limits for the others, to 0.04 eV/Å or for 80 steps. A band that passes a resting place is split there. A top image that hasn't settled is then moved on its own, by BFGS. A hop is given up if its ends relax to other places, if over 0.12 eV/Å is left on its top image, or if an atom jumps over 2.2 Å between images. In a larger cell BFGS relaxes each form and saddle to 0.01 eV/Å or for 110 steps, with a saddle kept from moving along its unstable mode, or along its band if none is found. It counts as lost there if its fastest atom's distance to one of its 4 nearest neighbours changes by over 0.3 Å. Any band still running 120 minutes into the search is stopped, and so is any relaxation at 180 minutes. Fixed settings of the denser bands in PET-MAD: up to 12 hops that still have no saddle, and may decide the easiest path or the barrier that was asked for, get such bands from two starts, and keep the lower. Those have 7 to 35 images between their ends, whatever number the run has set, and springs of 5 eV/Å². FIRE moves them whole for up to 250 steps, and only then do their top images climb, by BFGS. They are given up 220 minutes into the search, and in this potential the search's other two limits on time are 180 minutes longer than usual. Within one search, any second potential only recalculates the energies, with no atom moved, and its figures aren't given here.", "The remaining notes are on the crystal's structure and ground state.", "The crystal lies 8 meV per atom above another structure of this formula, one built by analogy with a form of GaI₂, in space group R3c.", "The ground state's band edges weren't searched for again with spin–orbit coupling, so its gap with that may be too wide."]}, "run_times": {"this_calculation": ["The learned potential PET-MAD, relaxations and nudged elastic bands for an interstitial's hops (49 atoms, at least 12 paths, minima and saddles relaxed again with 289 atoms): 35 min on 16 vCPUs (Intel Xeon)."]}}